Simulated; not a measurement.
{"material": "P6₄22 TaSi₂(10-10) on I-42d CuAlS₂(101)", "family": "metals on semiconductors and insulators", "design": {"substrate": "CuAlS2", "film": "TaSi2", "fit": 1}, "method": "One abrupt interface between two stoichiometric slabs in vacuum, at 0 K, with the film strained to the substrate. Indices are on the axes of each space group's standard setting. Each crystal was relaxed beforehand in r²SCAN+rVV10 in VASP. The learned potential PET-MAD ranked its faces and endings, and with D3 chose the arrangement, and but for magnetic metals and some other magnets set the film's thinning and inner displacements and each slab's far face, which DFT holds as they are. r²SCAN+rVV10 in our DFT code (PAW, 480 eV, dipole correction) relaxed up to 6 Å on each side of the interface, and the same atoms of each slab alone, for up to three pairs of endings. The values are those of the pair with the highest work of separation less the cost of its two cuts, which is the potential's less what the bare slabs gain in DFT. Band edges are those of the unstrained bulk crystals in HSE06, plus any spin–orbit shift from r²SCAN in VASP, lined up by the atoms' potentials in each slab's middle, and followed to the interface along any field there.", "check_against_measurements": {"summary": "The barriers were compared with published measurements on 249 pairs, whatever face was measured and with a pair's two barriers related by its measured gap, and were 0.45 eV off for electrons and 0.53 for holes (root mean square), with the largest misses on wide gaps. Their differences between two substrates under one metal beat predicting none, though for electrons only narrowly without the gaps of over 5 eV, but those between two metals on one substrate didn't: they were 0.44 eV off against 0.38, though 70% of those measured at 0.2 eV or more had the right sign. The works were compared with those of 62 pairs, mostly from liquid drops on ceramics or glass and then raised by 28% (the median by which the solid metals' calculated surface energies exceed their liquids' measured surface tensions), and were 0.76 J/m² too high on average, most of all on nitrides, SiC and diamond, and their differences were worse than predicting none (1.04 against 0.54 J/m²). The dipole is unchecked. Where two metals' barriers were calculated to differ by 0.65 eV or more, the measured difference was typically a third of that, so a ranking of metals is the calculation's, and may not hold in real contacts. The 25 electron barriers that were calculated at 0.6 eV or less, with 1.5 eV or more for holes, were 0.5 eV too low on average. About a fifth of the library was added after this comparison: most of its magnets, ordered alloys and semimetals, every crystal of over 24 atoms, and those with Pr, Nd or a noble gas. Eleven electron barriers with those metals, seven of them Cr's, were then 0.77 eV off, or 0.43 without Cr on BN, which was 2.2 eV too low. Three more were stopped unfinished.", "properties": {"electron barrier": {"bar": "missed, with an error in a change of substrate of 0.63 eV, against a bar of 0.40 and 1.31 for predicting no change", "least_change_taken_as_resolved": "0.65 eV"}, "hole barrier": {"bar": "missed, with an error in a change of substrate of 0.80 eV, against a bar of 0.40 and 1.71 for predicting no change", "least_change_taken_as_resolved": "0.8 eV"}}, "failed": {"a barrier's change between two metals on one substrate": "an error of 0.44 eV, against a bar of 0.40 and 0.38 for predicting no change", "work of separation": "an error in a change of 1.04 J/m², against a bar of 0.45 and 0.54 for predicting no change"}}, "known_limit": "Against measurements of liquid metals on crystals with a gap, this method's works of separation did worse than predicting no change. They are those of ideal, clean faces, and can be many times the measured ones, above all on diamond, SiC and nitrides. Our DFT code often warns that a k-mesh, which is shifted off Γ, lacks the crystal's symmetry. For 107 bulk crystals with that warning, the HSE06 gaps were within 0.1 eV of VASP's. Its effect on the slabs is untested.", "warnings": ["Nothing tests how far the two crystals would react in time, or whether this interface could be grown. Other faces, endings or oxygen contents can give very different values."], "caution": "Some of these results are doubtful; see the notes after them.", "substrate": {"formula": "CuAlS2", "space_group": "I-42d", "lattice_lengths_A": [5.277, 5.277, 10.446], "face": "(101)", "cells_in_the_ending": 1, "outer_planes_before_relaxing": "Cu, S at 0.6 Å, Cu at 1.2 Å, S at 1.8 Å", "on_the_relaxed_bare_face": "each element's outermost atom lies at a depth of 0.0 Å for S, 0.5 Å for Cu and 1.9 Å for Al", "hse06_gap_eV": 3.14, "r2scan_rvv10_gap_without_spin_orbit_coupling_eV": 2.24, "spin_orbit_coupling_included": true, "bare_ionisation_energy_eV": 6.24, "bare_electron_affinity_eV": 3.11}, "film": {"formula": "TaSi2", "space_group": "P6_422", "lattice_lengths_A": [4.767, 4.767, 6.553], "face": "(10-10)", "cells_in_the_ending": 1, "outer_planes_before_relaxing": "Ta, Si₂ at 0.7 Å, Si at 1.3 Å, Ta₂ at 2.1 Å", "on_the_relaxed_bare_face": "each element's outermost atom lies at a depth of 0.0 Å for Ta and 0.3 Å for Si", "note": "The lattice lengths are the unstrained crystal's, and the bare levels the strained film's.", "bare_work_function_eV": 3.81}, "fit": "3 cells of TaSi₂(10-10) on 3 of CuAlS₂(101), with [0001] along [11-1], in 92.6 Å² and 177 atoms; the film is strained by +0.9% and −2.1% in the plane and +0.5% along its normal", "values": {"electron_barrier_eV": 1.61, "hole_barrier_eV": 1.52, "work_of_separation_J_per_m2": 1.8, "shortest_distance_across_A": 2.26, "interface_dipole_eV": -0.91}, "standard_errors": {}, "definitions": {"electron_barrier_eV": "The substrate's conduction edge less the Fermi level.", "hole_barrier_eV": "The Fermi level less the substrate's valence edge.", "work_of_separation_J_per_m2": "The energy to part the interface into two relaxed slabs, with the film still strained.", "shortest_distance_across_A": "The shortest distance between an atom of the substrate and one of the film.", "interface_dipole_eV": "How far joining raises the film's levels against the substrate's, from where a common vacuum level puts them."}, "search": ["the learned potential PET-MAD, with D3's dispersion, relaxed 32 placings of 4 pairs of endings, and has a work of separation of 1.95 J/m² for this one", "CuAlS₂ ends, before relaxing and in one cell of its face, in Cu, S at 0.6 Å, Cu at 1.2 Å, S at 1.8 Å", "TaSi₂ ends, before relaxing and in one cell of its face, in Ta, Si₂ at 0.7 Å, Si at 1.3 Å, Ta₂ at 2.1 Å", "TaSi₂ is chiral, and the search may have laid it in either hand"], "other_endings": ["in the same DFT with CuAlS₂ ending in S, Al at 0.6 Å, S at 1.1 Å, Al at 1.7 Å, which ranks 0.40 J/m² behind: electron barrier 1.74 eV, hole barrier 1.39 eV, dipole −1.30 eV and work of separation 1.40 J/m², with a bare ionisation energy of 6.51 eV for CuAlS₂ and Si–S nearest across (its joined cell's furthest atom, of Al, moved 0.63 Å)", "in the same DFT with TaSi₂ ending in Si₂, Si at 0.7 Å, Ta₂ at 1.4 Å, Si at 2.2 Å, which ranks 0.59 J/m² behind: electron barrier 1.58 eV, hole barrier 1.55 eV, dipole −0.17 eV and work of separation 1.20 J/m², with a bare work function of 4.52 eV for TaSi₂ and Si–S nearest across (its joined cell's furthest atom, of Cu, moved 1.18 Å; less sure, for the start of a reaction or of mixing)"], "bonding": "shortest distance across 2.26 Å (Si–S, the film's atom first); contacts within 1.17 times their covalent radii and 0.7 Å of both atoms' shortest: Si–S 1.1 per nm² at 2.26 Å, Si–Cu 10.8 per nm² at 2.31–2.59 Å, Ta–S 5.4 per nm² at 2.39–2.89 Å, Ta–Cu 13.0 per nm² at 2.61–3.08 Å", "structure": {"cell_A": [[-2.639, 5.852, 0.0], [-13.193, -5.852, 0.0], [0.0, 0.0, 44.8]], "symbols": "S Al S Al S Cu S Cu S Al S Al S Cu S Cu S Al S Al S Cu S Cu S Al S Al S Cu S Cu S Al S Al S Cu S Cu S Al S Al S Cu S Cu S Al S Al S Cu S Cu S Al S Al S Cu S Cu S Al S Al S Cu S Cu S Al S Al S Cu S Cu S Al S Al S Cu S Cu S Al S Al S Cu S Cu Si Si Si Ta Ta Si Si Si Ta Si Si Si Ta Ta Si Si Si Ta Si Si Si Ta Ta Si Si Si Ta Si Si Si Ta Ta Si Si Si Ta Si Si Si Ta Ta Si Si Si Ta Si Si Si Ta Ta Si Si Si Ta Si Si Si Ta Ta Si Si Si Ta Si Si Si Ta Ta Si Si Si Ta Si Si Si Ta Ta Si Si Si Ta", "substrate_atoms": 96, "positions_from_the_learned_potential_A": [[-9.23, 1.63, 7.22], [-8.33, 3.2, 8.38], [-3.97, 5.18, 8.15], [-5.27, 0.97, 8.86], [-6.5, 2.79, 9.56], [-5.12, 4.57, 10.02], [-9.26, 0.42, 10.67], [-7.96, 2.21, 11.22], [-3.95, 4.0, 11.9], [-5.28, -0.1, 12.45], [-6.56, 1.66, 13.03], [-5.28, 3.42, 13.62], [-3.96, -0.68, 14.18], [-7.92, 1.09, 14.8], [-3.99, 2.85, 15.39], [-5.28, -1.24, 15.98], [-6.6, 0.54, 16.6], [-5.28, 2.28, 17.16], [-6.56, 4.04, 17.74], [-2.64, -0.05, 18.33], [-9.24, 1.7, 18.89], [-7.92, 3.47, 19.51], [-3.94, 5.26, 20.09], [-5.22, 1.03, 20.66], [-6.5, 2.87, 21.14], [-5.26, 4.64, 21.8], [-9.17, 0.51, 22.48], [-7.79, 2.26, 22.87], [-3.95, 4.0, 23.6], [-9.6, 0.74, 24.71], [-6.19, 1.65, 24.31], [-5.58, 3.76, 25.42], [-3.95, 1.63, 7.22], [-3.05, 3.2, 8.38], [-11.89, -0.67, 8.15], [-13.18, -4.88, 8.86], [-14.42, -3.06, 9.56], [-13.04, -1.28, 10.02], [-3.99, 0.42, 10.67], [-2.68, 2.21, 11.22], [-11.86, -1.85, 11.9], [-2.64, 5.75, 12.45], [-1.28, 1.66, 13.03], [-13.19, -2.43, 13.62], [-14.51, -0.68, 14.18], [-2.64, 1.09, 14.8], [-11.91, -3.0, 15.39], [-2.64, 4.61, 15.98], [-1.32, 0.54, 16.6], [-13.19, -3.57, 17.16], [-14.48, -1.81, 17.74], [-13.19, -0.05, 18.33], [-3.96, 1.7, 18.89], [-2.64, 3.47, 19.51], [-11.91, -0.6, 20.13], [-13.14, -4.69, 20.74], [-14.45, -2.87, 21.23], [-13.21, -1.1, 21.9], [-3.91, 0.47, 22.42], [-2.66, 2.26, 22.82], [-11.84, -1.62, 23.67], [-5.21, -0.25, 25.31], [-1.48, 1.75, 24.61], [-13.54, -2.29, 25.06], [-11.87, -4.23, 7.22], [-10.97, -2.65, 8.38], [-6.61, -0.67, 8.15], [-10.54, 0.97, 8.86], [-9.14, -3.06, 9.56], [-7.76, -1.28, 10.02], [-14.54, 0.42, 10.67], [-10.6, -3.64, 11.22], [-6.58, -1.85, 11.9], [-10.55, -0.1, 12.45], [-11.84, 1.66, 13.03], [-7.92, -2.43, 13.62], [-9.24, -0.68, 14.18], [-13.19, 1.09, 14.8], [-9.27, 2.85, 15.39], [-10.55, -1.24, 15.98], [-11.87, 0.54, 16.6], [-10.55, 2.28, 17.16], [-9.2, -1.81, 17.74], [-7.92, -0.05, 18.33], [-11.87, -4.16, 18.89], [-10.55, -2.38, 19.51], [-6.65, -0.66, 20.1], [-10.55, 1.16, 20.72], [-9.29, -2.96, 21.36], [-7.88, -1.26, 21.89], [-11.92, -5.26, 22.61], [-10.6, -3.49, 23.13], [-6.36, -1.78, 23.47], [-2.54, 5.63, 24.47], [-11.79, 1.67, 24.72], [-6.83, -2.65, 25.49], [-7.05, 3.74, 37.57], [-3.63, 1.07, 37.58], [-7.54, 1.43, 37.14], [-2.43, -0.96, 36.39], [-5.61, -0.07, 36.39], [-5.34, 2.41, 35.79], [-3.44, 0.91, 34.97], [-4.61, -1.94, 34.96], [-3.15, 3.39, 34.33], [-2.52, -1.03, 33.69], [-5.53, 0.01, 33.69], [-5.34, 2.41, 33.06], [-4.68, -1.97, 32.3], [-3.37, 0.95, 32.3], [-3.15, 3.39, 31.55], [-5.63, -0.05, 30.9], [-2.43, -0.97, 30.88], [-5.34, 2.41, 30.23], [-4.72, -1.98, 29.57], [-3.31, 0.97, 29.56], [-7.57, 1.45, 29.0], [-2.43, -1.0, 28.16], [-5.62, 0.02, 28.19], [-5.21, 2.41, 27.41], [-3.39, 0.86, 26.74], [-4.75, -1.95, 26.88], [-2.93, 3.29, 26.18], [-11.45, 1.79, 37.57], [-8.03, -0.88, 37.58], [-11.94, -0.52, 37.14], [-6.82, -2.91, 36.39], [-10.01, -2.02, 36.39], [-9.74, 0.46, 35.79], [-7.84, -1.04, 34.97], [-9.0, -3.89, 34.96], [-7.54, 1.44, 34.33], [-6.92, -2.98, 33.69], [-9.93, -1.94, 33.69], [-9.74, 0.46, 33.06], [-9.08, -3.92, 32.3], [-7.77, -1.0, 32.3], [-7.54, 1.44, 31.57], [-10.03, -1.99, 30.91], [-6.82, -2.91, 30.89], [-9.74, 0.47, 30.27], [-9.13, -3.92, 29.62], [-7.73, -0.99, 29.57], [-11.94, -0.48, 28.96], [-6.9, -3.01, 28.18], [-9.99, -1.92, 28.26], [-9.76, 0.42, 27.1], [-7.8, -1.01, 26.88], [-9.18, -3.92, 26.97], [-7.48, 1.41, 26.3], [-2.65, 5.69, 37.57], [-12.43, -2.83, 37.58], [-3.14, 3.38, 37.14], [-11.22, -4.86, 36.39], [-1.22, 1.88, 36.39], [-14.14, -1.49, 35.79], [-12.24, -2.99, 34.97], [-0.21, 0.01, 34.96], [-11.94, -0.51, 34.33], [-11.31, -4.94, 33.69], [-1.13, 1.96, 33.69], [-14.14, -1.49, 33.06], [-0.28, -0.02, 32.3], [-12.16, -2.95, 32.3], [-11.94, -0.51, 31.57], [-1.23, 1.89, 30.89], [-11.22, -4.88, 30.91], [-14.13, -1.49, 30.27], [-0.31, -0.07, 29.58], [-12.1, -2.91, 29.6], [-3.1, 3.38, 28.92], [-11.28, -4.92, 28.25], [-1.15, 1.91, 28.23], [-14.09, -1.47, 27.38], [-12.05, -2.93, 26.94], [-0.2, -0.08, 26.81], [-11.97, -0.5, 26.18]], "relaxed_positions_A": [[-9.23, 1.63, 7.22], [-8.33, 3.2, 8.38], [-3.97, 5.18, 8.15], [-5.27, 0.97, 8.86], [-6.5, 2.79, 9.56], [-5.12, 4.57, 10.02], [-9.26, 0.42, 10.67], [-7.96, 2.21, 11.22], [-3.95, 4.0, 11.9], [-5.28, -0.1, 12.45], [-6.56, 1.66, 13.03], [-5.28, 3.42, 13.62], [-3.96, -0.68, 14.18], [-7.92, 1.09, 14.8], [-3.99, 2.85, 15.39], [-5.28, -1.24, 15.98], [-6.6, 0.54, 16.6], [-5.28, 2.28, 17.16], [-6.56, 4.04, 17.74], [-2.64, -0.05, 18.33], [-9.24, 1.7, 18.89], [-7.92, 3.47, 19.51], [-3.94, 5.25, 20.09], [-5.25, 1.07, 20.67], [-6.53, 2.88, 21.18], [-5.26, 4.64, 21.82], [-9.16, 0.54, 22.46], [-7.8, 2.27, 22.96], [-3.92, 4.01, 23.6], [-9.57, 0.71, 24.73], [-6.13, 1.69, 24.35], [-5.63, 3.7, 25.57], [-3.95, 1.63, 7.22], [-3.05, 3.2, 8.38], [-11.89, -0.67, 8.15], [-13.18, -4.88, 8.86], [-14.42, -3.06, 9.56], [-13.04, -1.28, 10.02], [-3.99, 0.42, 10.67], [-2.68, 2.21, 11.22], [-11.86, -1.85, 11.9], [-2.64, 5.75, 12.45], [-1.28, 1.66, 13.03], [-13.19, -2.43, 13.62], [-14.51, -0.68, 14.18], [-2.64, 1.09, 14.8], [-11.91, -3.0, 15.39], [-2.64, 4.61, 15.98], [-1.32, 0.54, 16.6], [-13.19, -3.57, 17.16], [-14.48, -1.81, 17.74], [-13.19, -0.05, 18.33], [-3.96, 1.7, 18.89], [-2.64, 3.47, 19.51], [-11.91, -0.6, 20.12], [-13.15, -4.7, 20.74], [-14.44, -2.87, 21.23], [-13.2, -1.1, 21.92], [-3.9, 0.49, 22.4], [-2.64, 2.26, 22.84], [-11.81, -1.61, 23.68], [-5.31, -0.22, 25.38], [-1.41, 1.78, 24.61], [-13.6, -2.16, 25.02], [-11.87, -4.23, 7.22], [-10.97, -2.65, 8.38], [-6.61, -0.67, 8.15], [-10.54, 0.97, 8.86], [-9.14, -3.06, 9.56], [-7.76, -1.28, 10.02], [-14.54, 0.42, 10.67], [-10.6, -3.64, 11.22], [-6.58, -1.85, 11.9], [-10.55, -0.1, 12.45], [-11.84, 1.66, 13.03], [-7.92, -2.43, 13.62], [-9.24, -0.68, 14.18], [-13.19, 1.09, 14.8], [-9.27, 2.85, 15.39], [-10.55, -1.24, 15.98], [-11.87, 0.54, 16.6], [-10.55, 2.28, 17.16], [-9.2, -1.81, 17.74], [-7.92, -0.05, 18.33], [-11.87, -4.16, 18.89], [-10.55, -2.38, 19.51], [-6.65, -0.65, 20.09], [-10.55, 1.16, 20.72], [-9.28, -2.95, 21.37], [-7.88, -1.24, 21.88], [-11.91, -5.27, 22.61], [-10.6, -3.5, 23.14], [-6.35, -1.74, 23.48], [-2.55, 5.64, 24.54], [-11.78, 1.66, 24.73], [-6.9, -2.7, 25.45], [-7.08, 3.73, 37.66], [-3.67, 1.06, 37.67], [-7.58, 1.42, 37.23], [-2.46, -0.97, 36.48], [-5.65, -0.08, 36.48], [-5.38, 2.4, 35.88], [-3.48, 0.9, 35.05], [-4.64, -1.94, 35.05], [-3.18, 3.38, 34.42], [-2.56, -1.04, 33.78], [-5.57, 0.0, 33.77], [-5.38, 2.41, 33.14], [-4.72, -1.98, 32.38], [-3.41, 0.94, 32.39], [-3.18, 3.38, 31.61], [-5.67, -0.06, 30.95], [-2.47, -0.98, 30.93], [-5.37, 2.4, 30.29], [-4.76, -2.0, 29.62], [-3.33, 0.96, 29.61], [-7.62, 1.45, 29.04], [-2.45, -1.01, 28.17], [-5.65, 0.02, 28.25], [-5.18, 2.38, 27.5], [-3.39, 0.84, 26.74], [-4.92, -1.95, 26.87], [-2.92, 3.26, 26.19], [-11.48, 1.78, 37.66], [-8.07, -0.89, 37.67], [-11.98, -0.53, 37.23], [-6.86, -2.92, 36.48], [-10.05, -2.03, 36.48], [-9.78, 0.45, 35.88], [-7.87, -1.05, 35.05], [-9.04, -3.89, 35.05], [-7.58, 1.43, 34.42], [-6.95, -2.99, 33.78], [-9.96, -1.95, 33.77], [-9.78, 0.46, 33.14], [-9.11, -3.93, 32.38], [-7.8, -1.01, 32.39], [-7.58, 1.43, 31.62], [-10.06, -2.0, 30.97], [-6.86, -2.91, 30.95], [-9.78, 0.47, 30.34], [-9.17, -3.94, 29.66], [-7.77, -0.98, 29.62], [-11.97, -0.49, 29.04], [-6.96, -2.99, 28.22], [-10.02, -1.92, 28.29], [-9.76, 0.43, 27.11], [-7.78, -0.99, 26.82], [-9.26, -3.92, 26.97], [-7.47, 1.45, 26.31], [-2.69, 5.68, 37.66], [-12.46, -2.84, 37.67], [-3.18, 3.37, 37.23], [-11.26, -4.87, 36.48], [-1.25, 1.87, 36.48], [-14.18, -1.5, 35.88], [-12.27, -3.0, 35.05], [-0.24, 0.01, 35.05], [-11.98, -0.52, 34.42], [-11.35, -4.94, 33.78], [-1.17, 1.95, 33.77], [-14.18, -1.49, 33.14], [-0.32, -0.03, 32.38], [-12.2, -2.96, 32.39], [-11.98, -0.52, 31.63], [-1.27, 1.88, 30.94], [-11.25, -4.87, 30.95], [-14.16, -1.5, 30.34], [-0.36, -0.1, 29.65], [-12.14, -2.91, 29.64], [-3.13, 3.36, 28.98], [-11.34, -4.95, 28.24], [-1.17, 1.89, 28.28], [-14.09, -1.54, 27.39], [-12.07, -2.91, 26.93], [-0.23, -0.16, 26.86], [-11.98, -0.49, 26.22]], "largest_force_eV_per_A": 0.042}, "notes_on_the_results": {"warnings": ["The joined cell has rearranged, moving an atom of Cu in CuAlS₂ by 1.3 Å, and another search could end elsewhere."]}, "run_times": ["structure search with the learned potential PET-MAD and D3 (177 atoms): 556 s on 16 vCPUs (AMD EPYC).", "r²SCAN+rVV10 potentials and edges of a bulk crystal in our DFT code (8 atoms): 6 s on 16 vCPUs (AMD EPYC).", "HSE06 band edges of a bulk crystal in our DFT code (8 atoms): 15 s on 16 vCPUs (AMD EPYC).", "r²SCAN+rVV10 relaxation of a slab in our DFT code, 7 runs (81 to 177 atoms): 143 to 2,056 s each on 16 vCPUs (AMD EPYC).", "r²SCAN+rVV10 single point of a slab in our DFT code, 7 runs (81 to 177 atoms): 45 to 463 s each on 16 vCPUs (AMD EPYC, Intel Xeon)."]}